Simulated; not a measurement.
{"material": "P-1 HfZrO₄(101) [baddeleyite (-101)] on P6₃mc ZnO(10-10)", "family": "junctions of semiconductors and insulators", "design": {"substrate": "ZnO", "film": "HfZrO4", "fit": 1}, "method": "One abrupt interface between two stoichiometric slabs in vacuum, at 0 K, with the film strained to the substrate. Indices are on the axes of each space group's standard setting. Each crystal was relaxed beforehand in r²SCAN+rVV10 in VASP. The learned potential PET-MAD ranked its faces and endings, and with D3 chose the arrangement, and but for magnetic metals and some other magnets set the film's thinning and inner displacements and each slab's far face, which DFT holds as they are. r²SCAN+rVV10 in our DFT code (PAW, 480 eV, dipole correction) relaxed up to 6 Å on each side of the interface, and the same atoms of each slab alone, for up to three pairs of endings. The values are those of the pair with the highest work of separation less the cost of its two cuts, which is the potential's less what the bare slabs gain in DFT. Band edges are those of the unstrained bulk crystals in HSE06, plus any spin–orbit shift from r²SCAN in VASP, lined up by the atoms' potentials in each slab's middle, and followed to the interface along any field there.", "check_against_measurements": {"summary": "The valence offsets were compared with published measurements on 103 pairs, whatever face was measured, and the conduction offsets on 40, many of them derived from measured gaps. They were 0.91 and 0.93 eV off (root mean square). Half of the valence offsets were within 0.38 eV, but 19 missed by over 1 eV, and the worst by 3.9 eV. Sorted afterwards, those with a face that is said to be made neutral by a partly filled plane, or with a warning of a field, did no better than predicting no change, and those with a gap of over 6 eV were about 1.2 eV off. The work and the dipole are unchecked. About a fifth of the library was added after this comparison: most of its magnets, ordered alloys and semimetals, every crystal of over 24 atoms, and those with Pr, Nd or a noble gas.", "properties": {"valence offset": {"bar": "missed, with a mean error in a change of 0.92 eV, against a bar of 0.35 and 1.76 for predicting no change", "least_change_taken_as_resolved": "0.95 eV"}, "conduction offset": {"bar": "missed, with a mean error in a change of 0.70 eV, against a bar of 0.35 and 1.42 for predicting no change", "least_change_taken_as_resolved": "0.95 eV"}}}, "warnings": ["Under this face, HfZrO₄'s ordered cell has planes with unlike shares of Hf and Zr, where a random alloy's are alike. So its bare levels and the values belong to this ordering and ending, and needn't be the alloy's.", "HfZrO₄ is a small ordered cell, which stands for a crystal whose mixed atoms are usually disordered. Its gap and band edges may differ from a random one's by a few tenths of an eV.", "Nothing tests how far the two crystals would react in time, or whether this interface could be grown. Other faces, endings or oxygen contents can give very different values."], "caution": "Some of these results are doubtful; see the notes after them.", "substrate": {"formula": "ZnO", "space_group": "P6_3mc", "lattice_lengths_A": [3.232, 3.232, 5.202], "face": "(10-10)", "cells_in_the_ending": 1, "outer_planes_before_relaxing": "ZnO, ZnO at 0.9 Å, ZnO at 2.8 Å", "on_the_relaxed_bare_face": "each element's outermost atom lies at a depth of 0.0 Å for O and 0.3 Å for Zn", "hse06_gap_eV": 2.52, "r2scan_rvv10_gap_without_spin_orbit_coupling_eV": 1.19, "spin_orbit_coupling_included": true, "bare_ionisation_energy_eV": 7.08, "bare_electron_affinity_eV": 4.55}, "film": {"formula": "HfZrO4", "space_group": "P-1", "lattice_lengths_A": [5.118, 5.194, 5.295], "face": "(101)", "cells_in_the_ending": 1, "outer_planes_before_relaxing": "O, HfO at 0.7 Å, HfO at 1.1 Å, O₂ at 1.9 Å (the cut goes through a plane of O₂, and leaves it partly filled, with O)", "on_the_relaxed_bare_face": "each element's outermost atom lies at a depth of 0.0 Å for O, 1.0 Å for Hf and 2.7 Å for Zr", "note": "The lattice lengths are the unstrained crystal's, and the bare levels the strained film's.", "hse06_gap_eV": 5.37, "r2scan_rvv10_gap_without_spin_orbit_coupling_eV": 4.29, "spin_orbit_coupling_included": true, "bare_ionisation_energy_eV": 7.69, "bare_electron_affinity_eV": 2.32}, "fit": "1 cell of HfZrO₄(101) on 2 of ZnO(10-10), with [010] along [0001], in 33.6 Å² and 124 atoms; the film is strained by +0.2% and −4.1% in the plane and +2.0% along its normal", "values": {"valence_offset_eV": -0.21, "conduction_offset_eV": 2.63, "work_of_separation_J_per_m2": 1.86, "shortest_distance_across_A": 1.98, "interface_dipole_eV": 0.4, "alignment": "straddling (type I), with the lower conduction edge in ZnO and the higher valence edge in ZnO"}, "standard_errors": {}, "definitions": {"valence_offset_eV": "The film's valence edge less the substrate's.", "conduction_offset_eV": "The film's conduction edge less the substrate's.", "work_of_separation_J_per_m2": "The energy to part the interface into two relaxed slabs, with the film still strained.", "shortest_distance_across_A": "The shortest distance between an atom of the substrate and one of the film.", "interface_dipole_eV": "How far joining raises the film's levels against the substrate's, from where a common vacuum level puts them."}, "search": ["the learned potential PET-MAD, with D3's dispersion, relaxed 32 placings of 2 pairs of endings, and has a work of separation of 1.88 J/m² for this one", "ZnO ends, before relaxing and in one cell of its face, in ZnO, ZnO at 0.9 Å, ZnO at 2.8 Å", "HfZrO₄ ends, before relaxing and in one cell of its face, in O, HfO at 0.7 Å, HfO at 1.1 Å, O₂ at 1.9 Å (the cut goes through a plane of O₂, and leaves it partly filled, with O)", "HfZrO₄'s indices are on its ordered cell's axes, and its (101) is the (-101) face of its parent baddeleyite"], "other_endings": ["in the same DFT with HfZrO₄ ending in O, ZrO at 0.7 Å, ZrO at 1.1 Å, O₂ at 1.9 Å (the cut goes through a plane of O₂, and leaves it partly filled, with O), which ranks 0.14 J/m² behind: valence offset −0.19 eV, conduction offset +2.65 eV, dipole +0.27 eV and work of separation 1.72 J/m², with a bare ionisation energy of 7.54 eV for HfZrO₄ and O–Zn nearest across (its joined cell's furthest atom, of O, moved 0.49 Å)"], "bonding": "shortest distance across 1.98 Å (O–Zn, the film's atom first); contacts within 1.17 times their covalent radii and 0.7 Å of both atoms' shortest: O–Zn 3.0 per nm² at 1.98 Å, Hf–O 5.9 per nm² at 2.12–2.22 Å", "structure": {"cell_A": [[0.0, 5.202, 0.0], [-6.464, 0.0, 0.0], [0.0, 0.0, 56.0]], "symbols": "Zn O Zn O Zn O Zn O Zn O Zn O Zn O Zn O Zn O Zn O Zn O Zn O Zn O Zn O Zn O Zn O Zn O Zn O Zn O Zn O Zn O Zn O Zn O Zn O Zn O Zn O Zn O Zn O Zn O Zn O Zn O Zn O O Zr O O Zr O O Hf O O Hf O O Zr O O Zr O O Hf O O Hf O O Zr O O Zr O O Hf O O Hf O O Zr O O Zr O O Hf O O Hf O O Zr O O Zr O O Hf O O Hf O", "substrate_atoms": 64, "positions_from_the_learned_potential_A": [[-1.62, 5.03, 7.4], [-1.62, 3.22, 7.08], [-0.0, 2.61, 7.88], [-0.01, 0.64, 8.01], [-0.0, 5.19, 9.91], [-0.0, 3.23, 9.84], [-1.62, 2.62, 10.75], [-1.62, 0.64, 10.79], [-1.62, 0.0, 12.64], [-1.62, 3.23, 12.64], [-0.0, 2.6, 13.57], [-0.0, 0.63, 13.57], [-0.0, 0.0, 15.44], [-0.0, 3.23, 15.44], [-1.62, 2.6, 16.37], [-1.62, 0.63, 16.37], [-1.62, 0.0, 18.24], [-1.62, 3.23, 18.24], [-0.0, 2.6, 19.17], [-0.0, 0.63, 19.17], [-0.0, 0.0, 21.04], [-0.0, 3.23, 21.04], [-1.62, 2.6, 21.97], [-1.62, 0.63, 21.97], [-1.64, 0.02, 23.86], [-1.57, 3.24, 23.82], [-3.21, 2.58, 24.68], [-3.27, 0.61, 24.81], [-6.42, 0.08, 26.66], [-6.31, 3.31, 26.62], [-1.47, 2.51, 27.24], [-1.69, 0.6, 27.49], [-4.86, 5.03, 7.4], [-4.85, 3.22, 7.08], [-3.23, 2.61, 7.88], [-3.24, 0.64, 8.01], [-3.23, 5.19, 9.91], [-3.23, 3.23, 9.84], [-4.85, 2.62, 10.75], [-4.85, 0.64, 10.79], [-4.85, 0.0, 12.64], [-4.85, 3.23, 12.64], [-3.23, 2.6, 13.57], [-3.23, 0.63, 13.57], [-3.23, 0.0, 15.44], [-3.23, 3.23, 15.44], [-4.85, 2.6, 16.37], [-4.85, 0.63, 16.37], [-4.85, 0.0, 18.24], [-4.85, 3.23, 18.24], [-3.23, 2.6, 19.17], [-3.23, 0.63, 19.17], [-3.23, 0.0, 21.04], [-3.23, 3.23, 21.04], [-4.85, 2.6, 21.97], [-4.85, 0.63, 21.97], [-4.87, 0.02, 23.83], [-4.82, 3.25, 23.81], [-6.41, 2.64, 24.75], [-0.01, 0.66, 24.79], [-3.41, 0.0, 26.71], [-3.09, 3.22, 26.5], [-4.66, 2.84, 27.7], [-4.97, 0.91, 27.72], [-1.22, 2.49, 48.92], [-2.97, 2.49, 47.92], [-4.84, 1.43, 47.97], [-4.5, 3.93, 47.74], [-6.28, 2.78, 47.51], [-1.78, 3.41, 46.63], [-2.66, 0.82, 46.82], [-4.6, 0.23, 46.23], [-0.04, 1.31, 46.0], [-6.06, 4.01, 45.68], [-1.48, 5.05, 45.45], [-3.4, 4.5, 44.83], [-4.36, 1.86, 44.82], [-6.23, 2.43, 44.08], [-1.68, 1.39, 43.93], [-1.23, 3.94, 43.63], [-3.14, 2.9, 43.53], [-5.01, 3.51, 42.84], [-6.03, 0.91, 42.68], [-1.47, 0.28, 42.06], [-3.37, 1.31, 41.92], [-2.89, 4.0, 41.62], [-4.8, 5.03, 41.47], [-0.24, 4.4, 40.85], [-1.25, 1.8, 40.68], [-3.14, 2.41, 40.03], [-5.05, 1.37, 39.89], [-4.58, 3.93, 39.6], [-0.02, 2.88, 39.46], [-1.91, 3.5, 38.8], [-2.93, 0.9, 38.63], [-4.83, 0.27, 38.01], [-0.27, 1.3, 37.87], [-6.26, 3.98, 37.57], [-1.7, 5.01, 37.42], [-3.6, 4.39, 36.8], [-4.62, 1.79, 36.64], [-0.04, 2.4, 35.98], [-1.95, 1.35, 35.84], [-1.48, 3.92, 35.55], [-3.39, 2.87, 35.41], [-5.28, 3.48, 34.75], [-6.29, 0.89, 34.58], [-1.7, 0.24, 33.94], [-3.6, 1.3, 33.81], [-3.17, 3.97, 33.51], [-5.07, 5.0, 33.35], [-0.45, 4.31, 32.81], [-1.51, 1.65, 32.44], [-3.38, 2.41, 31.93], [-5.22, 1.32, 31.77], [-4.83, 3.94, 31.43], [-0.24, 2.84, 31.26], [-2.12, 3.67, 30.9], [-3.25, 1.2, 30.18], [-5.08, 0.21, 29.82], [-0.41, 1.31, 29.81], [-0.08, 3.98, 29.41], [-1.9, 5.09, 29.46], [-3.7, 4.17, 28.82]], "relaxed_positions_A": [[-1.62, 5.03, 7.4], [-1.62, 3.22, 7.08], [-0.0, 2.61, 7.88], [-0.01, 0.64, 8.01], [-0.0, 5.19, 9.91], [-0.0, 3.23, 9.84], [-1.62, 2.62, 10.75], [-1.62, 0.64, 10.79], [-1.62, 0.0, 12.64], [-1.62, 3.23, 12.64], [0.0, 2.6, 13.57], [0.0, 0.63, 13.57], [0.0, 0.0, 15.44], [0.0, 3.23, 15.44], [-1.62, 2.6, 16.37], [-1.62, 0.63, 16.37], [-1.62, 0.0, 18.24], [-1.62, 3.23, 18.24], [0.0, 2.6, 19.17], [0.0, 0.63, 19.17], [0.0, 0.0, 21.04], [0.0, 3.23, 21.04], [-1.62, 2.6, 21.97], [-1.62, 0.63, 21.97], [-1.64, 0.01, 23.86], [-1.56, 3.24, 23.82], [-3.2, 2.58, 24.7], [-3.27, 0.61, 24.8], [-6.42, 0.08, 26.66], [-6.3, 3.32, 26.62], [-1.44, 2.53, 27.31], [-1.7, 0.61, 27.48], [-4.86, 5.03, 7.4], [-4.85, 3.22, 7.08], [-3.23, 2.61, 7.88], [-3.24, 0.64, 8.01], [-3.23, 5.19, 9.91], [-3.23, 3.23, 9.84], [-4.85, 2.62, 10.75], [-4.85, 0.64, 10.79], [-4.85, 0.0, 12.64], [-4.85, 3.23, 12.64], [-3.23, 2.6, 13.57], [-3.23, 0.63, 13.57], [-3.23, 0.0, 15.44], [-3.23, 3.23, 15.44], [-4.85, 2.6, 16.37], [-4.85, 0.63, 16.37], [-4.85, 0.0, 18.24], [-4.85, 3.23, 18.24], [-3.23, 2.6, 19.17], [-3.23, 0.63, 19.17], [-3.23, 0.0, 21.04], [-3.23, 3.23, 21.04], [-4.85, 2.6, 21.97], [-4.85, 0.63, 21.97], [-4.87, 0.01, 23.83], [-4.81, 3.25, 23.81], [-6.4, 2.64, 24.75], [-0.01, 0.66, 24.78], [-3.41, 0.0, 26.71], [-3.06, 3.22, 26.5], [-4.64, 2.84, 27.7], [-4.97, 0.92, 27.72], [-1.23, 2.5, 48.91], [-2.98, 2.5, 47.91], [-4.85, 1.44, 47.96], [-4.51, 3.94, 47.73], [-6.29, 2.8, 47.5], [-1.79, 3.43, 46.63], [-2.67, 0.84, 46.81], [-4.61, 0.25, 46.22], [-0.05, 1.32, 46.0], [-6.07, 4.03, 45.67], [-1.49, 5.06, 45.44], [-3.41, 4.52, 44.82], [-4.37, 1.87, 44.81], [-6.24, 2.45, 44.07], [-1.69, 1.4, 43.92], [-1.24, 3.95, 43.62], [-3.15, 2.92, 43.53], [-5.03, 3.53, 42.84], [-6.04, 0.93, 42.67], [-1.48, 0.3, 42.06], [-3.38, 1.33, 41.91], [-2.9, 4.01, 41.61], [-4.81, 5.04, 41.46], [-0.25, 4.41, 40.84], [-1.26, 1.81, 40.68], [-3.15, 2.43, 40.02], [-5.06, 1.38, 39.88], [-4.59, 3.95, 39.59], [-0.03, 2.9, 39.45], [-1.92, 3.51, 38.79], [-2.94, 0.92, 38.62], [-4.84, 0.29, 38.01], [-0.28, 1.31, 37.86], [-6.27, 4.0, 37.56], [-1.71, 5.03, 37.41], [-3.61, 4.4, 36.79], [-4.63, 1.8, 36.63], [-0.05, 2.41, 35.97], [-1.96, 1.37, 35.83], [-1.49, 3.93, 35.54], [-3.4, 2.89, 35.4], [-5.29, 3.5, 34.74], [-6.3, 0.9, 34.58], [-1.72, 0.26, 33.94], [-3.61, 1.32, 33.8], [-3.17, 3.98, 33.5], [-5.08, 5.02, 33.35], [-0.47, 4.32, 32.8], [-1.53, 1.65, 32.42], [-3.4, 2.43, 31.93], [-5.24, 1.34, 31.77], [-4.85, 3.95, 31.42], [-0.26, 2.86, 31.26], [-2.14, 3.69, 30.9], [-3.27, 1.22, 30.17], [-5.1, 0.22, 29.82], [-0.42, 1.33, 29.8], [-0.1, 4.0, 29.4], [-1.92, 5.11, 29.47], [-3.71, 4.18, 28.82]], "largest_force_eV_per_A": 0.011}, "notes_on_the_results": {"warnings": ["HfZrO₄'s bare levels, and so the dipole, are those of its partly filled plane, and may be far from a real surface's. So may the line-up, where the crystals hardly bond."]}, "run_times": ["structure search with the learned potential PET-MAD and D3 (124 atoms): 200 s on 16 vCPUs (Intel Xeon).", "r²SCAN+rVV10 potentials and edges of a bulk crystal in our DFT code, 2 runs (4 to 12 atoms): 4 to 6 s each on 16 vCPUs (AMD EPYC).", "HSE06 band edges of a bulk crystal in our DFT code, 2 runs (4 to 12 atoms): 9 to 13 s each on 16 vCPUs (AMD EPYC, Intel Xeon).", "r²SCAN+rVV10 relaxation of a slab in our DFT code, 5 runs (60 to 124 atoms): 29 to 349 s each on 16 vCPUs (AMD EPYC).", "r²SCAN+rVV10 single point of a slab in our DFT code, 5 runs (60 to 124 atoms): 24 to 163 s each on 16 vCPUs (AMD EPYC, Intel Xeon)."]}